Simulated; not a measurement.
{"formula": "KLa2OsO6", "space_group": "P2_1/c", "property": "magnetic ground state among collinear orders", "method": {"name": "r²SCAN", "program": "dft", "known_error": "On insulators without a U in our tests, it told rightly whether a magnet has a net moment or is an antiferromagnet in 124 of 135, missed measured ordered moments by 0.4 μB on average, and gave an order to 9 of 22 that really have none. Its competing phases and elements may have used any of our builds. Put on one zero, their energies agreed within 0.13 meV per atom in nine of ten, but about one magnetic run in fifty ended in another state."}, "notes": ["The moments are spins alone, and a site's is that within a sphere whose radius is about 0.4 of its atom's shortest bond. That holds only a third to three quarters of a 4d or 5d ion's spin.", "A label such as O1 counts that element's sites, in the structure's order.", "The values with spin–orbit coupling rest on a further run, with no atom moved and the spins started along c. All the others leave it out.", "With spin–orbit coupling a gap in r²SCAN is usually too narrow, so it needn't be nearer the real one than the gap without.", "The magnetic orders were compared without spin–orbit coupling, which is strong on Os, and can change which is lowest."], "caution": "Some of these results are doubtful; see the notes after them.", "structure": {"cell": {"a": 5.711, "b": 6.254, "c": 10.01, "beta": 123.04}, "sites": [["K", "2a", 0, 0, 0], ["La", "4e", 0.2163, 0.0536, 0.7341], ["Os", "2d", 0.5, 0, 0.5], ["O", "4e", 0.1704, 0.153, 0.4632], ["O", "4e", 0.2562, 0.7458, 0.3981], ["O", "4e", 0.4259, 0.0951, 0.2919]], "relaxed_in": "r²SCAN", "starting_structure": "a guess, made by putting other elements into a known structure and scaling its cell"}, "values": {"magnetic_order": "antiferromagnetic", "kind_of_order_is_decided_in_this_method": true, "net_moment_μB_per_formula_unit": 0.0, "site_moments_μB": {"Os": [1.38, -1.38], "O1": [0.13, -0.13], "O2": [0.1, -0.1], "O3": [0.1, -0.1]}, "with_spin_orbit": {"sizes_of_spin_moments_μB": {"Os": 1.34}}, "without_it_on_the_same_k_points": {"sizes_of_spin_moments_μB": {"Os": 1.38}}, "list_of_orders": [{"order": "the ground state's order (spins opposed in all of the Os–Os pairs at 5.71 Å, none at 5.90 Å and none at 6.25 Å)", "energy_meV_per_magnetic_atom": -7.5}, {"order": "spins opposed in none of the Os–Os pairs at 5.71 Å, all at 5.90 Å and none at 6.25 Å", "energy_meV_per_magnetic_atom": -6.6}, {"order": "spins opposed in all of the Os–Os pairs at 5.71 Å, half at 5.90 Å and all at 6.25 Å", "energy_meV_per_magnetic_atom": -5.9}, {"order": "spins opposed in all of the Os–Os pairs at 5.71 Å, half at 5.90 Å and none at 6.25 Å", "energy_meV_per_magnetic_atom": -5.5}, {"order": "parallel spins", "energy_meV_per_magnetic_atom": 0}]}, "ground_state": {"method": "r²SCAN", "program": "dft", "energy_above_hull_meV_per_atom": 39}, "notes_on_the_results": {"notes": ["By their coarse meshes of k-points, the list's energies can be several meV off.", "The crystal's relaxation moved far from the starting structure.", "Spins are opposed in all of the Os–Os pairs at 5.71 Å and in none at 5.90 Å. The spins form alternating (100) layers, 4.8 Å apart.", "This is the lowest state found from nine collinear starts. The list's distances and energies, per Os, are from rougher runs with fewer k-points, on the structure relaxed from parallel spins. With the full k-points, and relaxed only where that promised a gain, this state lies 7.5 meV per Os below parallel spins. Relaxing this order promised next to no gain, so its structure is the one to which the parallel start relaxed. The list leaves out further states, from −4.9 up.", "The ground state's band edges weren't searched for again with spin–orbit coupling, so its gap with that may be too wide.", "Without a U, the gap in r²SCAN of a compound with moments on an open d shell can be several times too narrow."]}}